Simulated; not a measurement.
{"film": "amorphous In–Zn oxide (In:Zn = 5:1)", "defect": "an oxygen vacancy", "series": "Oxygen vacancies in amorphous In–Zn oxide (In:Zn = 5:1), from site to site", "method": "Plane-wave PAW DFT in our DFT code, at the one k-point (¼, ¼, ¼) and at the film's own fixed lattice. r²SCAN found the structures, with the middle of a smooth cutoff at 330 eV in the searches and then at 540 eV. HSE06, DD-PBE0 and HISS are single points at those structures, at 510 eV. DD-PBE0 has 1/ε∞ = 0.244 of exact exchange, by the film's calculated ε∞, and HISS is a double range-separated hybrid. An even number of electrons was relaxed without spin, and then tested for a lower magnetic state in r²SCAN, but in the hybrids only at saddles with a narrow gap. \"HSE06, relaxed\" is no single point, but has each structure converged again in HSE06. At each charge DFT relaxed starting structures about the site, and for a full shell that stayed there a learned potential proposed more. The lowest form at the site was taken, which needn't be the lowest in the cell. Where hops were searched, it then settled, step by step, into any lower minimum that it reaches with its electrons kept, either over less than 0.2 eV or, if that minimum is no hop away, by a way no higher than its lowest hop. Values are for the settled form unless they say otherwise. A vacancy lies at that O site of the perfect film which is left over when all O are matched to those by the least movement, so it can move while trapped electrons stay on some of the same metals. An ionised one often settles at another site, and its main level then includes that move. Annealing, which wasn't done, would let an ionised one find lower sites and the glass close up further about it, and so raise its levels. A hop moves an O or H by over 1.5 Å to another site, or changes what an H is bonded to. It keeps any trapped electrons at every minimum and saddle on its way, and in r²SCAN has a barrier back of at least 0.15 eV. Its barrier is r²SCAN's highest saddle over the start, with no zero-point energy or correction for images. Where it has several, those within 0.1 eV of that one were tested too, and some lower ones, as where its prefactor is large. Its rate adds the waiting time over any of them that lengthens the wait by a quarter or more in some method. An untested one may still be the slowest. A rate is along that one way, and counts no time in any minimum but the start. A hop's end may fall further. A single hop may be undone, so these aren't the activation energies of diffusion. Climbing-image nudged elastic bands (NEBs) ran towards the likeliest neighbouring minima. A saddle was sought at each hump, and any that converged was relaxed down both sides, until saddles, or NEBs with no hump, joined the two ends, or a few rounds had run. The lowest hops found are given, with each sort of end in turn. Rates are from harmonic transition-state theory with quantum modes and no thermal expansion, times Skodje and Truhlar's tunnelling factor for a parabolic barrier. A prefactor is one saddle's rate divided by exp(−barrier/kT), so it includes the zero-point energy, which the barrier leaves out. Every method's rate has r²SCAN's prefactor, in which any other mode within 15 cm⁻¹ of zero counts as 15. The modes are the whole cell's, at the lower cutoff. Structures and charges are r²SCAN's. In, Ga and Zn count as bonded to O within 2.65, 2.35 and 2.5 Å, and to H within 2.45, 2.2 and 2.25. A bond to O is broken or made if it passes that by 0.15 Å on both sides. Coordinates are in Å from the O, the vacant site, the H or the middle of two H.", "film's_making": "The film is modelled by 7 cubic, periodic and stoichiometric cells of 174 atoms, with no surface and no hydrogen of their own. A learned potential cooled each from a melt, at 30 K/ps from 1,900 to 700 K, at no pressure. Most compositions were cooled more slowly, but those like this one then tend to crystallise. 1 more of this film's cells was dropped for beginning to crystallise. r²SCAN relaxed the cells to zero pressure, though a cube keeps a shear stress of about 1 GPa, and aged them: it put a vacancy (neutral, and +2) or a proton at each O, or a hydride beside each metal atom, relaxed, undid that and relaxed again, and kept any form that was over 0.04 eV lower with no O–O or metal–metal bond. A wider search can still find lower ones. A sputtered or ALD film isn't made so, and its structure may differ.", "known_errors": "At 34 sites r²SCAN's search was repeated with twice the effort and another seed. Of their 50 lowest barriers, 37 stayed within 0.05 eV. The rest moved by a median of 24%, and three several-fold, mostly as the defect began in another form. At the full cutoff and with opposite finite differences, 12 hops' r²SCAN prefactors moved by 0.08 of a decade (root mean square; 20%), but the harmonic approximation itself wasn't tested. Converged again in cells eight times as large, in r²SCAN at the lower cutoff, 61 barriers moved by 0.10 eV (root mean square; 12% of their mean), and most where the defect rearranges the film widely. Nine more had saddles whose filled level lay over r²SCAN's conduction edge or within 0.3 eV of it, and at least four of those ionised. Even with their electrons kept at the defect, the nine fell by 25% on average (17% in HSE06 at those structures), and two by over 75%. At the same structures, 31 r²SCAN barriers differed in VASP by 0.05 eV (root mean square; 6%). Against the RPA at the same structures, 36 barriers of defects with H were on average 12% lower in r²SCAN, and 7 to 8% in HSE06 and DD-PBE0, while HISS's scattered by 12%. For 24 of bare vacancies, the root mean square difference was 5% in HSE06 and DD-PBE0, 10% in r²SCAN and 14% in HISS. ", "lab_check": "We found no measured barrier or rate that is known to be this defect's, so these values are unchecked. Models of films' anneals and transistors' drift that were built on like calculations have missed their tests against measurements.", "cell": {"atoms": "In60 Zn12 O102", "side_Å": 13.26, "film's_density_g/cm³": 6.63}, "site": "cell 7, site 123 (In3), an O that was chosen at random, apart from its cell's others, but its defect then led to a lower form of the cell, in which it needn't be a typical one", "charges": [{"charge": "+2", "start": {"vacant_O_site_in_the_perfect_film": {"its_metals_(and_how_many_O_each_has)": "In at 2.12 Å (6 O), In at 2.13 Å (5 O), In at 2.16 Å (5 O)", "Bader_charge_e": -1.29, "electron's_potential_energy_over_the_mean_at_O_eV": 0.29}}, "search": "9 relaxations at neighbouring places, 14 NEBs and 10 saddles", "hops": [{"hop": "the vacancy moves", "saddles_on_the_way": 1, "film's_change": {"furthest_move": "O by 1.84 Å", "move_over_0.5_Å": "5 O", "bonds_broken": "3 In–O", "bonds_made": "3 In–O"}, "saddle": {"its_unstable_mode_moves_most": "O", "moving_O's_metals": "In at 2.01 Å (4 O), In at 2.10 Å (4 O)", "atoms_within_3.5_Å_of_the_moving_O_xyz": "O 0.00 0.00 0.00; In -1.99 -0.17 0.22; In 0.81 0.05 1.94; O -0.13 -1.89 2.21; O -0.16 1.82 2.48; O 2.75 0.56 1.43; In 0.87 2.60 -1.78; O -0.07 1.23 -3.07; In 0.38 -3.24 0.65; O -2.92 0.76 -1.42; In 0.49 -0.72 -3.32", "imaginary_wavenumber_cm⁻¹": 46}, "end": {"metals_about_the_emptied_site": "In4"}, "end_over_the_start_eV": {"r²SCAN": 0.0, "HSE06": 0.09, "DD-PBE0": 0.08, "HISS": 0.22, "HSE06, relaxed": 0.09}, "barrier_eV": {"r²SCAN": 0.26, "HSE06": 0.22, "DD-PBE0": 0.22, "HISS": 0.23, "HSE06, relaxed": 0.22}, "barrier's_range_across_methods": {"eV": 0.05, "percent_of_their_mean": 20}, "zero-point_change_eV": 0.0, "rates": {"100 °C": {"prefactor_THz": 7.3, "log10_of_the_rate_per_second": {"r²SCAN": 9.3, "HSE06": 9.9, "DD-PBE0": 9.8, "HISS": 9.8, "HSE06, relaxed": 9.9}, "range_in_decades": 0.6}, "250 °C": {"prefactor_THz": 7.5, "log10_of_the_rate_per_second": {"r²SCAN": 10.4, "HSE06": 10.7, "DD-PBE0": 10.7, "HISS": 10.7, "HSE06, relaxed": 10.8}, "range_in_decades": 0.4}, "400 °C": {"prefactor_THz": 7.7, "log10_of_the_rate_per_second": {"r²SCAN": 10.9, "HSE06": 11.2, "DD-PBE0": 11.2, "HISS": 11.2, "HSE06, relaxed": 11.3}, "range_in_decades": 0.3}}, "notes": ["In HISS there is little or no barrier back, so the end wouldn't last."]}, {"hop": "the vacancy moves", "saddles_on_the_way": 1, "film's_change": {"furthest_move": "O by 1.96 Å", "move_over_0.5_Å": "2 O", "bonds_broken": "3 In–O", "bonds_made": "4 In–O"}, "saddle": {"its_unstable_mode_moves_most": "O", "moving_O's_metals": "In at 1.98 Å (4 O), In at 2.09 Å (6 O)", "atoms_within_3.5_Å_of_the_moving_O_xyz": "O 0.00 0.00 0.00; In 1.06 1.32 -1.03; In -1.72 -1.17 0.18; O -0.13 -2.31 1.17; In 1.43 -2.65 -0.19; In -0.37 -1.12 -2.82; O 1.96 -1.49 -1.86; O -2.52 0.15 1.80; O -2.88 0.02 -1.18; O 0.30 0.91 -3.02; In 0.88 -1.28 2.76; O 3.03 0.99 -0.42; In -1.29 1.69 2.43; O -1.75 -2.31 -1.73; O 2.56 -1.64 1.56; O 0.55 3.30 -0.95", "imaginary_wavenumber_cm⁻¹": 152}, "end": {"metals_about_the_emptied_site": "In4"}, "end_over_the_start_eV": {"r²SCAN": 0.14, "HSE06": 0.29, "DD-PBE0": 0.28, "HISS": 0.49, "HSE06, relaxed": 0.3}, "barrier_eV": {"r²SCAN": 0.71, "HSE06": 0.8, "DD-PBE0": 0.8, "HISS": 0.94, "HSE06, relaxed": 0.8}, "barrier's_range_across_methods": {"eV": 0.23, "percent_of_their_mean": 28}, "zero-point_change_eV": -0.04, "rates": {"100 °C": {"prefactor_THz": 75.0, "log10_of_the_rate_per_second": {"r²SCAN": 4.3, "HSE06": 3.0, "DD-PBE0": 3.1, "HISS": 1.2, "HSE06, relaxed": 3.1}, "range_in_decades": 3.1}, "250 °C": {"prefactor_THz": 66.0, "log10_of_the_rate_per_second": {"r²SCAN": 7.0, "HSE06": 6.1, "DD-PBE0": 6.1, "HISS": 4.8, "HSE06, relaxed": 6.1}, "range_in_decades": 2.2}, "400 °C": {"prefactor_THz": 63.0, "log10_of_the_rate_per_second": {"r²SCAN": 8.5, "HSE06": 7.8, "DD-PBE0": 7.8, "HISS": 6.8, "HSE06, relaxed": 7.8}, "range_in_decades": 1.7}}}, {"hop": "the vacancy moves", "saddles_on_the_way": 1, "film's_change": {"furthest_move": "O by 2.72 Å", "move_over_0.5_Å": "3 O and 1 In", "bonds_broken": "4 In–O", "bonds_made": "3 In–O"}, "saddle": {"its_unstable_mode_moves_most": "O", "moving_O's_metals": "In at 2.02 Å (5 O), In at 2.12 Å (6 O), In at 2.63 Å (6 O)", "atoms_within_3.5_Å_of_the_moving_O_xyz": "O 0.00 0.00 0.00; In 1.74 -0.29 0.98; In -1.14 -0.12 -1.78; O -2.23 1.25 -0.24; In -0.78 -2.43 0.66; In -0.82 2.50 0.51; O -2.23 -1.53 -0.65; O 0.76 0.35 -2.75; O 1.01 -2.13 1.71; O 1.21 1.05 2.56; O 3.02 -0.42 -0.65; O -1.86 -1.18 2.26; Zn -0.63 0.12 3.22; In -3.23 -0.24 0.82", "imaginary_wavenumber_cm⁻¹": 162}, "end": {"metals_about_the_emptied_site": "In4"}, "end_over_the_start_eV": {"r²SCAN": 0.25, "HSE06": 0.32, "DD-PBE0": 0.32, "HISS": 0.47, "HSE06, relaxed": 0.34}, "barrier_eV": {"r²SCAN": 1.11, "HSE06": 1.04, "DD-PBE0": 1.05, "HISS": 1.05, "HSE06, relaxed": 1.03}, "barrier's_range_across_methods": {"eV": 0.08, "percent_of_their_mean": 7}, "zero-point_change_eV": 0.02, "rates": {"100 °C": {"prefactor_THz": 0.67, "log10_of_the_rate_per_second": {"r²SCAN": -3.2, "HSE06": -2.2, "DD-PBE0": -2.3, "HISS": -2.4, "HSE06, relaxed": -2.1}, "range_in_decades": 1.1}, "250 °C": {"prefactor_THz": 0.78, "log10_of_the_rate_per_second": {"r²SCAN": 1.2, "HSE06": 1.9, "DD-PBE0": 1.8, "HISS": 1.8, "HSE06, relaxed": 1.9}, "range_in_decades": 0.8}, "400 °C": {"prefactor_THz": 0.83, "log10_of_the_rate_per_second": {"r²SCAN": 3.6, "HSE06": 4.1, "DD-PBE0": 4.1, "HISS": 4.1, "HSE06, relaxed": 4.2}, "range_in_decades": 0.6}}}]}, {"charge": "0", "start": {"vacant_O_site_in_the_perfect_film": {"its_metals_(and_how_many_O_each_has)": "In at 2.12 Å (6 O), In at 2.13 Å (5 O), In at 2.16 Å (5 O)", "Bader_charge_e": -1.29, "electron's_potential_energy_over_the_mean_at_O_eV": 0.29}, "trapped_electrons": {"of_the_highest_filled_level": "In with 3 O has 14% (and gains 0.72 e), In with 5 O has 7% (and gains 0.27 e)", "closest_of_those_metals": "In–In at 2.91 Å, against 4.67 in the perfect film"}}, "search": "10 relaxations at neighbouring places, 7 NEBs and 12 saddles", "ionising": "It can give electrons to the conduction band. In r²SCAN the lowest such way found has its top 0.40 eV over the start. That is only an upper bound, and has no rate, since the band lies well over its true edge at this k-point.", "hops": "None with a converged saddle and its electrons trapped all the way was found within about 3.5 eV, which doesn't show that there is none."}], "note_on_the_runs": "A run of rough relaxations has up to four, with the time of all and the steps of the longest.", "run_times": ["rough r²SCAN relaxations of a search, in our DFT code, 9 runs (173 atoms): 138 to 763 s each on 8 vCPUs (AMD EPYC).", "rough r²SCAN bands, with their saddles and descents, in our DFT code, 56 runs (173 atoms): 89 to 3,398 s each on 8 vCPUs (AMD EPYC, Intel Xeon).", "r²SCAN saddle search and single point, in our DFT code, 3 runs (173 atoms): 212 to 257 s each on 8 vCPUs (AMD EPYC).", "single points in HSE06, DD-PBE0, HISS, with the search for lower states, in our DFT code, 5 runs (173 atoms): 866 to 1,178 s each on 16 vCPUs (AMD EPYC, Intel Xeon).", "HSE06 saddle search and single point, in our DFT code, 3 runs (173 atoms): 1,327 to 1,863 s each on 16 vCPUs (Intel Xeon).", "r²SCAN relaxation and single point, in our DFT code, 3 runs (173 atoms): 149 to 182 s each on 8 vCPUs (AMD EPYC).", "single points in HSE06, DD-PBE0, HISS, with the search for lower states, in our DFT code (173 atoms): 41 s on one H100.", "HSE06 relaxation and single point, in our DFT code, 3 runs (173 atoms): 627 to 3,201 s each on 16 vCPUs (Intel Xeon).", "the whole cell's rough r²SCAN force constants, by finite differences, in our DFT code, 4 runs (173 atoms): 169 to 175 s each on one H200.", "rough r²SCAN relaxations of a search, in our DFT code, 4 runs (173 atoms): 126 to 716 s each on 4 vCPUs (AMD EPYC, Intel Xeon).", "rough r²SCAN relaxations of a search, in our DFT code, 3 runs (173 atoms): 15 to 21 s each on one H100.", "rough r²SCAN bands, with their saddles and descents, in our DFT code, 7 runs (173 atoms): 25 to 93 s each on one H100.", "r²SCAN saddle search and single point, in our DFT code (173 atoms): 14 s on one H100."]}